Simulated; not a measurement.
{"material": "P-6m2 NbN(10-10) on R-3 In₆WO₁₂(11-20)", "family": "metals on semiconductors and insulators", "design": {"substrate": "In6WO12", "film": "NbN P-6m2", "fit": 1}, "method": "One abrupt interface between two stoichiometric slabs in vacuum, at 0 K, with the film strained to the substrate. Each crystal was relaxed beforehand in r²SCAN+rVV10 in VASP. The learned potential PET-MAD ranked its faces and endings, and with D3 chose the arrangement, and but for a ferromagnet set the film's thinning and inner displacements and each slab's far face, which DFT holds as they are. r²SCAN+rVV10 in our DFT code (PAW, 480 eV, dipole correction) relaxed up to 6 Å on each side of the interface, and the same atoms of each slab alone, for up to three pairs of endings. The values are those of the pair with the highest work of separation less what its two cuts cost in the potential. Band edges are those of the unstrained bulk crystals in HSE06, plus any spin–orbit shift from r²SCAN in VASP, lined up by the atoms' potentials in each slab's middle, and followed to the interface along any field there.", "check_against_measurements": {"summary": "The barriers were compared with published measurements on 249 pairs, whatever face was measured and with a pair's two barriers related by its measured gap, and were 0.45 eV off for electrons and 0.53 for holes (root mean square), with the largest misses on wide gaps. Their differences between two substrates under one metal beat predicting none, though for electrons only narrowly without the gaps of over 5 eV, but those between two metals on one substrate didn't: they were 0.44 eV off against 0.38, though 70% of those measured at 0.2 eV or more had the right sign. The works were compared with those of 62 pairs, mostly from liquid drops on ceramics or glass and then raised by 28% (the median by which the solid metals' calculated surface energies exceed their liquids' measured surface tensions), and were 0.76 J/m² too high on average, most of all on nitrides, SiC and diamond, and their differences were worse than predicting none (1.04 against 0.54 J/m²). The dipole is unchecked. Where two metals' barriers were calculated to differ by 0.65 eV or more, the measured difference was typically a third of that, so a ranking of metals is the calculation's, and may not hold in real contacts. The 25 electron barriers that were calculated at 0.6 eV or less, with 1.5 eV or more for holes, were 0.5 eV too low on average. About a fifth of the library was added after this comparison: most of its magnets, ordered alloys and semimetals, every crystal of over 24 atoms, and those with Pr, Nd or a noble gas. Eleven electron barriers with those metals, seven of them Cr's, were then 0.77 eV off, or 0.43 without Cr on BN, which was 2.2 eV too low. Three more were stopped unfinished.", "properties": {"electron barrier": {"bar": "missed, with an error in a change of substrate of 0.63 eV, against a bar of 0.40 and 1.31 for predicting no change", "least_change_taken_as_resolved": "0.65 eV"}, "hole barrier": {"bar": "missed, with an error in a change of substrate of 0.80 eV, against a bar of 0.40 and 1.71 for predicting no change", "least_change_taken_as_resolved": "0.8 eV"}}, "failed": {"a barrier's change between two metals on one substrate": "an error of 0.44 eV, against a bar of 0.40 and 0.38 for predicting no change", "work of separation": "an error in a change of 1.04 J/m², against a bar of 0.45 and 0.54 for predicting no change"}}, "warnings": ["Nothing tests whether the two crystals would react, or whether this interface could be grown. Other faces, endings or oxygen contents can give very different values."], "caution": "Some of these results are doubtful; see the notes after them.", "substrate": {"formula": "In6WO12", "space_group": "R-3", "lattice_lengths_A": [9.497, 9.497, 8.948], "face": "(11-20)", "cells_in_the_ending": 1, "outer_planes_before_relaxing": "InO, InO at 0.7 Å, InO₃ at 1.3 Å, O at 1.6 Å", "hse06_gap_eV": 3.72, "spin_orbit_coupling_included": true, "bare_ionisation_energy_eV": 6.9, "bare_electron_affinity_eV": 3.18}, "film": {"formula": "NbN", "space_group": "P-6m2", "lattice_lengths_A": [2.948, 2.948, 2.873], "face": "(10-10)", "cells_in_the_ending": 1, "outer_planes_before_relaxing": "N, Nb at 0.9 Å, N at 2.6 Å", "bare_work_function_eV": 5.53}, "fit": "6 cells of NbN(10-10) on 1 of In₆WO₁₂(11-20), with [1-21-6] along [1-10-1], in 49.1 Å² and 136 atoms; the film is strained by +1.2% and −4.6% in the plane and +0.7% along its normal", "values": {"electron_barrier_eV": 0.69, "hole_barrier_eV": 3.03, "work_of_separation_J_per_m2": 1.0, "shortest_distance_across_A": 1.91, "interface_dipole_eV": 1.66}, "standard_errors": {}, "definitions": {"electron_barrier_eV": "The substrate's conduction edge less the Fermi level.", "hole_barrier_eV": "The Fermi level less the substrate's valence edge.", "work_of_separation_J_per_m2": "The energy to part the interface into two relaxed slabs, with the film still strained.", "shortest_distance_across_A": "The shortest distance between an atom of the substrate and one of the film.", "interface_dipole_eV": "How far joining raises the film's levels against the substrate's, from where a common vacuum level puts them."}, "search": ["the learned potential PET-MAD, with D3's dispersion, relaxed 32 placings, and has a work of separation of 1.09 J/m² for this one", "In₆WO₁₂ ends, before relaxing and in one cell of its face, in InO, InO at 0.7 Å, InO₃ at 1.3 Å, O at 1.6 Å", "NbN ends, before relaxing and in one cell of its face, in N, Nb at 0.9 Å, N at 2.6 Å"], "other_endings": [], "bonding": "shortest distance across 1.91 Å (Nb–O, the film's atom first); contacts within 1.17 times their covalent radii and 0.7 Å of both atoms' shortest: Nb–O 2.0 per nm² at 1.91 Å, N–In 2.0 per nm² at 2.43 Å, Nb–In 2.0 per nm² at 3.08 Å", "structure": {"cell_A": [[6.242, 0.0, 0.0], [-1.965, 7.861, 0.0], [0.0, 0.0, 44.8]], "symbols": "In O O In O O In O O W O O In O O In O O In In O O In O O In O O W O O In O O In O O In In O O In O O In O O W O O In O O In O O In In O O In O O In O O W O O In O O In O O In Nb N Nb N Nb N Nb N Nb N Nb N Nb N Nb N Nb N Nb N Nb N Nb N Nb N Nb N Nb N Nb N Nb N Nb N Nb N Nb N Nb N Nb N Nb N Nb N Nb N Nb N Nb N Nb N Nb N Nb N", "substrate_atoms": 76, "positions_from_the_learned_potential_A": [[3.83, 1.02, 6.94], [1.07, 6.94, 6.66], [4.8, 2.82, 7.08], [-0.83, 7.38, 7.51], [1.91, 1.54, 7.41], [4.51, 5.46, 7.5], [2.42, 5.69, 7.81], [3.37, 7.83, 7.81], [0.69, 4.39, 7.93], [-0.94, 3.9, 8.48], [3.31, 3.83, 9.11], [1.12, 0.06, 9.58], [1.92, 2.17, 9.43], [-0.35, 2.43, 9.54], [2.12, 6.32, 9.77], [5.32, 0.31, 10.04], [-0.8, 4.95, 10.18], [3.44, 0.97, 10.55], [0.29, 6.83, 10.86], [3.08, 4.92, 11.06], [1.83, 3.04, 11.35], [3.91, 6.85, 11.75], [-0.04, 3.64, 12.0], [1.15, 5.54, 12.22], [5.6, 1.55, 12.41], [3.32, 1.81, 12.49], [4.17, 3.9, 12.5], [1.79, 0.23, 12.69], [6.24, 0.0, 13.35], [2.48, 7.63, 14.01], [0.11, 3.96, 14.2], [0.95, 6.05, 14.22], [-1.33, 6.31, 14.29], [3.13, 2.32, 14.49], [4.32, 4.22, 14.7], [0.37, 1.01, 14.95], [2.45, 4.84, 15.34], [1.27, 2.93, 15.56], [3.98, 1.0, 15.89], [0.85, 6.95, 16.12], [4.89, 2.92, 16.5], [-1.02, 7.57, 16.75], [2.13, 1.61, 16.97], [4.62, 5.48, 17.16], [2.34, 5.74, 17.24], [3.19, 7.83, 17.25], [0.81, 4.16, 17.44], [5.26, 3.93, 18.1], [3.47, 3.7, 18.76], [1.09, 0.03, 18.95], [1.93, 2.12, 18.96], [-0.34, 2.38, 19.04], [2.14, 6.25, 19.23], [5.3, 0.29, 19.45], [-0.63, 4.94, 19.71], [3.43, 0.89, 20.13], [0.27, 6.85, 20.32], [3.03, 4.94, 20.58], [1.84, 2.97, 20.9], [4.01, 6.84, 21.28], [-0.04, 3.62, 21.43], [1.18, 5.46, 21.67], [5.58, 1.52, 21.9], [3.26, 1.78, 22.04], [4.18, 3.87, 21.92], [1.9, 0.08, 22.32], [6.1, 0.03, 22.92], [2.48, 7.49, 23.51], [0.06, 3.94, 23.74], [0.75, 6.22, 23.52], [-1.33, 6.28, 23.93], [3.21, 2.53, 24.05], [4.24, 4.34, 23.99], [0.43, 1.05, 24.32], [2.16, 5.17, 24.88], [1.35, 2.78, 24.86], [2.87, 1.41, 38.14], [0.96, 0.76, 37.29], [2.16, 0.1, 35.58], [-1.73, 7.31, 34.73], [2.87, 1.4, 33.01], [0.95, 0.75, 32.15], [2.15, 0.08, 30.43], [-1.75, 7.29, 29.56], [-0.47, 6.61, 27.87], [0.96, 0.75, 27.2], [5.28, 0.1, 38.14], [1.4, 7.31, 37.29], [2.6, 6.65, 35.58], [0.68, 6.0, 34.73], [5.27, 0.09, 33.01], [1.39, 7.3, 32.15], [2.58, 6.61, 30.42], [0.64, 6.01, 29.64], [1.94, 5.39, 26.72], [1.4, 7.3, 27.08], [0.46, 2.72, 38.14], [4.79, 2.07, 37.29], [-0.25, 1.41, 35.58], [4.07, 0.76, 34.73], [0.46, 2.71, 33.01], [4.78, 2.06, 32.15], [-0.25, 1.4, 30.43], [4.08, 0.72, 29.55], [5.32, 0.11, 27.8], [4.8, 2.08, 27.19], [1.89, 5.34, 38.14], [-0.03, 4.69, 37.29], [1.17, 4.03, 35.58], [-0.74, 3.38, 34.73], [1.88, 5.33, 33.01], [-0.03, 4.68, 32.15], [1.19, 4.05, 30.43], [-0.73, 3.38, 29.58], [0.43, 2.71, 27.86], [-0.02, 4.68, 27.11], [4.3, 4.03, 38.14], [2.38, 3.38, 37.29], [3.58, 2.72, 35.58], [1.67, 2.07, 34.73], [4.29, 4.02, 33.01], [2.38, 3.37, 32.15], [3.58, 2.71, 30.43], [1.67, 2.07, 29.57], [2.88, 1.39, 27.81], [2.34, 3.3, 27.02], [-0.52, 6.65, 38.14], [3.81, 6.0, 37.29], [-1.23, 5.34, 35.58], [3.09, 4.69, 34.73], [-0.52, 6.64, 33.01], [3.8, 5.99, 32.15], [-1.24, 5.33, 30.44], [3.12, 4.65, 29.63], [4.25, 4.03, 27.86], [3.83, 5.98, 27.14]], "relaxed_positions_A": [[3.83, 1.02, 6.94], [1.07, 6.94, 6.66], [4.8, 2.82, 7.08], [-0.83, 7.38, 7.51], [1.91, 1.54, 7.41], [4.51, 5.46, 7.5], [2.42, 5.69, 7.81], [3.37, 7.83, 7.81], [0.69, 4.39, 7.93], [-0.94, 3.9, 8.48], [3.31, 3.83, 9.11], [1.12, 0.06, 9.58], [1.92, 2.17, 9.43], [-0.35, 2.43, 9.54], [2.12, 6.32, 9.77], [5.32, 0.31, 10.04], [-0.8, 4.95, 10.18], [3.44, 0.97, 10.55], [0.29, 6.83, 10.86], [3.08, 4.92, 11.06], [1.83, 3.04, 11.35], [3.91, 6.85, 11.75], [-0.04, 3.64, 12.0], [1.15, 5.54, 12.22], [5.6, 1.55, 12.41], [3.32, 1.81, 12.49], [4.17, 3.9, 12.5], [1.79, 0.23, 12.69], [6.24, 0.0, 13.35], [2.48, 7.63, 14.01], [0.11, 3.96, 14.2], [0.95, 6.05, 14.22], [-1.33, 6.31, 14.29], [3.13, 2.32, 14.49], [4.32, 4.22, 14.7], [0.37, 1.01, 14.95], [2.45, 4.84, 15.34], [1.27, 2.93, 15.56], [3.98, 1.0, 15.89], [0.85, 6.95, 16.12], [4.89, 2.92, 16.5], [-1.02, 7.57, 16.75], [2.13, 1.61, 16.97], [4.62, 5.48, 17.16], [2.34, 5.74, 17.24], [3.19, 7.83, 17.25], [0.81, 4.16, 17.44], [5.26, 3.93, 18.1], [3.47, 3.7, 18.76], [1.09, 0.03, 18.95], [1.93, 2.12, 18.96], [-0.34, 2.38, 19.04], [2.14, 6.25, 19.23], [5.3, 0.29, 19.45], [-0.6, 4.93, 19.68], [3.42, 0.89, 20.11], [0.25, 6.85, 20.34], [3.02, 4.94, 20.59], [1.84, 2.97, 20.88], [4.04, 6.82, 21.23], [-0.03, 3.6, 21.46], [1.17, 5.45, 21.67], [5.58, 1.49, 21.83], [3.27, 1.78, 22.04], [4.18, 3.86, 21.9], [1.91, 0.07, 22.3], [6.11, 0.02, 22.9], [2.49, 7.47, 23.47], [0.04, 3.92, 23.73], [0.76, 6.2, 23.54], [-1.33, 6.28, 23.89], [3.17, 2.53, 24.02], [4.21, 4.33, 23.99], [0.42, 1.08, 24.26], [2.18, 5.16, 24.86], [1.34, 2.8, 24.92], [2.91, 1.43, 38.14], [1.0, 0.78, 37.29], [2.2, 0.12, 35.59], [-1.68, 7.32, 34.73], [2.91, 1.42, 33.01], [0.99, 0.77, 32.15], [2.19, 0.11, 30.44], [-1.7, 7.31, 29.58], [-0.44, 6.63, 27.89], [0.99, 0.77, 27.21], [5.32, 0.12, 38.14], [1.44, 7.33, 37.29], [2.64, 6.67, 35.59], [0.72, 6.01, 34.73], [5.31, 0.11, 33.01], [1.43, 7.32, 32.15], [2.62, 6.64, 30.41], [0.67, 6.03, 29.68], [1.98, 5.42, 26.74], [1.44, 7.33, 27.11], [0.5, 2.74, 38.14], [4.83, 2.09, 37.29], [-0.21, 1.43, 35.59], [4.11, 0.77, 34.73], [0.5, 2.73, 33.01], [4.83, 2.08, 32.15], [-0.21, 1.42, 30.43], [4.12, 0.75, 29.56], [5.36, 0.14, 27.81], [4.85, 2.11, 27.21], [1.93, 5.36, 38.14], [0.01, 4.71, 37.29], [1.22, 4.05, 35.59], [-0.7, 3.39, 34.73], [1.92, 5.35, 33.01], [0.01, 4.7, 32.15], [1.23, 4.07, 30.41], [-0.7, 3.4, 29.6], [0.48, 2.75, 27.88], [0.01, 4.7, 27.13], [4.34, 4.05, 38.14], [2.42, 3.4, 37.29], [3.62, 2.74, 35.59], [1.71, 2.08, 34.73], [4.33, 4.04, 33.01], [2.42, 3.39, 32.15], [3.62, 2.73, 30.45], [1.71, 2.09, 29.58], [2.92, 1.4, 27.83], [2.39, 3.33, 27.05], [-0.48, 6.67, 38.14], [3.85, 6.02, 37.29], [-1.19, 5.36, 35.59], [3.13, 4.7, 34.73], [-0.48, 6.66, 33.01], [3.84, 6.01, 32.15], [-1.2, 5.35, 30.47], [3.18, 4.66, 29.68], [4.29, 4.05, 27.9], [3.87, 6.01, 27.17]], "largest_force_eV_per_A": 0.05}, "notes_on_the_results": {"known_limit": "Against measurements of liquid metals on crystals with a gap, this method's works of separation did worse than predicting no change. They are those of ideal, clean faces, and can be many times the measured ones, above all on diamond, SiC and nitrides. "}, "run_times": ["structure search with the learned potential PET-MAD and D3 (136 atoms): 289 s on 16 vCPUs (AMD EPYC).", "r²SCAN+rVV10 potentials and edges of a bulk crystal in our DFT code (19 atoms): 9 s on 16 vCPUs (Intel Xeon).", "HSE06 band edges of a bulk crystal in our DFT code (19 atoms): 12 s on 60 vCPUs (AMD EPYC).", "r²SCAN+rVV10 relaxation of a slab in our DFT code, 3 runs (60 to 136 atoms): 50 to 301 s each on 16 vCPUs (AMD EPYC).", "r²SCAN+rVV10 single point of a slab in our DFT code, 3 runs (60 to 136 atoms): 63 to 256 s each on 16 vCPUs (AMD EPYC, Intel Xeon)."]}